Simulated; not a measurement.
{"formula": "Ni5B2P", "space_group": "I4/mcm", "property": "plasma frequency and Fermi velocity", "method": {"name": "r²SCAN", "program": "The DFT code and BoltzTraP2 26.3.1", "known_error": "In our tests on 28 metals, its plasma frequencies missed the measured ones by 13% in the median and were mostly too high, most of all in the magnets Fe and FeSn, at 1.7 and 2.6 times the measured."}, "notes": ["BoltzTraP2 interpolated the bands from 6517 irreducible k-points. The sums over the Fermi surface are at 300 K, without spin–orbit coupling. The plasma frequency is Drude's, unscreened. All electrons are taken to have one mean free path λ, which isn't calculated. Correlations that make electrons heavier are left out."], "structure": {"cell": {"a": 5.361, "c": 10.249}, "sites": [["Ni", "4c", 0, 0, 0], ["Ni", "16l", 0.1728, 0.6728, 0.1405], ["B", "8h", 0.3797, 0.8797, 0], ["P", "4a", 0, 0, 0.25]], "relaxed_in": "r²SCAN", "starting_structure": "a guess, made by putting other elements into another crystal's structure, and relaxing or resizing it with learned potentials"}, "values": {"plasma_frequency_eV": 4.1, "rms_fermi_velocity_1e5_m_per_s": 3.76, "resistivity_times_mean_free_path_1e-16_ohm_m2": 11.5, "lowest_plasma_frequency_eV": 3.5, "highest_plasma_frequency_eV": 4.37, "resistivity_times_mean_free_path_along_best_axis_1e-16_ohm_m2": 10.3, "resistivity_times_mean_free_path_along_worst_axis_1e-16_ohm_m2": 15.0}, "ground_state": {"method": "r²SCAN", "program": "dft", "energy_above_hull_meV_per_atom": 32, "magnetic_order": "none"}, "notes_on_the_results": {"notes": ["The plasma frequency is 4.37 eV in the ab plane and 3.50 along c, with a root mean square of 4.10. On their own k-mesh, these sums have 0.42 states per eV and atom at the Fermi level.", "The resistivity times λ is 10.3 × 10⁻¹⁶ Ω m² in the ab plane and 15.0 along c, with a harmonic mean of 11.5."]}, "run_times": {"this_property": ["r²SCAN single point with band energies, 20 runs (16 atoms, 288 k-points): from 9 s (bands at 66 k-points) to 45 s (bands at 851 k-points) on 16 vCPUs, summing to 8.1 min.", "BoltzTraP2, band interpolation and Boltzmann transport, 5 runs (16 atoms, 6 bands): from 4 s (66 irreducible k-points) to 58 s (2,266 irreducible k-points) on 4 vCPUs (AMD EPYC), summing to 80 s.", "BoltzTraP2, band interpolation and Boltzmann transport (16 atoms, 6 bands, 6,517 irreducible k-points): 5.0 min on 32 vCPUs (AMD EPYC).", "Together these used 4.9 vCPU-hours."]}}